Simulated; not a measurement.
{"formula": "Sr4Hf3IrO12", "space_group": "P-1", "property": "orbital make-up of the electronic states", "method": {"name": "r²SCAN, with Löwdin's projections of the states", "program": "our DFT code", "known_error": "In our tests on 61 crystals, our DFT code and VASP agreed within 0.05 eV on a centre and 1 point on a share nine times in ten, but another choice of orbitals often changes a share by 10 to 60% of itself, and typically moves a centre by 0.1 eV, or by 0.3 for an early metal's d and 0.7 for a metal's p."}, "notes": ["Our DFT code projects the states on free atoms' orbitals, made orthogonal by Löwdin's method, and our own script averages over energy, so counts and shares are approximate.", "A shell's centre is the mean energy of the middle 80% of its filled states, over all its element's atoms, and its marks are the means around their 10% and 90% points. Its count includes its share of the bonds, so a formally empty shell has one too.", "What a shell has below the lowest energy that is counted, as in the 2s bands of N, O and F, is left out, so its count can be short.", "Energies are from the Fermi level, and states are counted down to −12 eV. A shell may have gaps between its marks, so its centre is a mean and needn't be a level. Weight in a distant band can pull a mark far out, and the centre too.", "Densities of states are of both spins, and are converged to about 5%, except beside narrow peaks and in dips. Those at the Fermi level are averaged over about 0.1 eV, so beside a steep edge they take in its tail.", "The rest of the states lies in shells that aren't named, such as most elements' outer s, or in no orbital, as between the atoms. Most metals' empty p shells aren't projected on, so their neighbours' counts and shares take in part of that weight.", "The empty d shell of Sr is projected on for the shares, and not for the counts.", "The d shell of Sr is wide enough to take in part of the neighbours' states, so its weight at the Fermi level can be too high.", "These states are calculated without spin–orbit coupling, which would split Hf 5d and Ir 5d.", "The remaining notes are on the crystal's structure and ground state.", "Without a U, r²SCAN can turn an insulating oxide or halide with moments into a metal.", "The magnetic orders were compared without spin–orbit coupling, which is strong on Ir, and can change which is lowest.", "r²SCAN can give a metal moments that are too large, or that the real one lacks, and can choose the wrong order."], "caution": "The crystal's structure or ground state is in some doubt; see the notes after the results.", "values": {"filled_shells": {"Hf 5d": {"electrons_per_atom": 1.8, "centre_eV": -4.53, "lower_mark_eV": -5.9, "upper_mark_eV": -2.9}, "Ir 5d": {"electrons_per_atom": 6.7, "centre_eV": -3.61, "lower_mark_eV": -6.6, "upper_mark_eV": -0.3}, "O 2p": {"electrons_per_atom": 5.1, "centre_eV": -3.64, "lower_mark_eV": -5.8, "upper_mark_eV": -2.1}}, "states_at_the_fermi_level_per_eV_per_atom": 0.087, "mean_states_per_eV_per_atom_in_ranges_from_the_fermi_level": {"−1.5 to 0 eV": 0.17, "−0.3 to 0 eV": 0.21, "0 to 0.3 eV": 0.15, "0 to 1.5 eV": 0.034}, "shares_at_the_fermi_level_percent": {"Ir 5d": 58, "O 2p": 34, "Hf 5d": 4, "Sr 4d": 2, "the rest": 1}, "states_at_the_fermi_level_per_eV_per_atom_of_its_element": {"Sr 4d": 0.009, "Hf 5d": 0.025, "Ir 5d": 1.0, "O 2p": 0.049}}, "structure": {"cell": {"a": 5.724, "b": 5.728, "c": 8.111, "alpha": 89.91, "beta": 90.11, "gamma": 90.4}, "sites": [["Sr", "2i", 0.0231, 0.5016, 0.2571], ["Sr", "2i", 0.4819, 0.0042, 0.7439], ["Hf", "1a", 0, 0, 0], ["Hf", "1b", 0, 0, 0.5], ["Hf", "1e", 0.5, 0.5, 0], ["Ir", "1h", 0.5, 0.5, 0.5], ["O", "2i", 0.0055, 0.9402, 0.7496], ["O", "2i", 0.2062, 0.2945, 0.9677], ["O", "2i", 0.2387, 0.2722, 0.531], ["O", "2i", 0.2681, 0.7661, 0.4714], ["O", "2i", 0.2946, 0.7943, 0.028], ["O", "2i", 0.4876, 0.4422, 0.2545]], "relaxed_in": "r²SCAN", "starting_structure": "a guess, made by putting other elements into another crystal's structure, and relaxing or resizing it with learned potentials"}, "ground_state": {"method": "r²SCAN", "program": "our DFT code", "energy_above_hull_meV_per_atom": 10, "magnetic_order": "ferromagnetic", "kind_of_order_is_decided_in_this_method": false}, "notes_on_the_results": {"notes": ["Within 1.5 eV of the Fermi level the density of states, per eV and atom and averaged over about 0.1 eV, is highest (0.37) at −0.45 eV. It stays above half of that from −0.62 to −0.12 eV. Within 1.5 eV of the Fermi level it is lowest (0.000) at +1.40 eV.", "The remaining notes are on the crystal's structure and ground state.", "The magnetic order is undecided, since the lowest states are too close to rank with confidence.", "Spin–orbit coupling takes the ground state's density of states at the Fermi level from 0.09 to 0.11 per eV per atom.", "Spin–orbit coupling takes the ground state's largest spin moment from 0.47 to 0.27 μB."]}, "run_times": {"this_property": ["Our DFT code, r²SCAN single point with density of states, 2 runs (20 atoms, 180 k-points, 1,152-point k-mesh for the density of states, spin-polarised): 5.2 to 5.7 min each on 16 vCPUs (AMD EPYC).", "Of these, the runs added for the analysis of the shells (methods run: r²SCAN) used 84 vCPU-minutes.", "Of these, the runs added for the analysis of the Fermi level (methods run: r²SCAN) used 91 vCPU-minutes.", "A calculation may also rest on runs that weren't added for it."]}}